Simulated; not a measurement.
{"series": "O replaced by 2 X (1.6 per nm², or 2/5 for each (1×1) cell of the unreconstructed face), on bare α-Al₂O₃(1-102)", "what_changes": "the halogen X", "about": "These values are gathered from the members' own records, and the series may have further members that aren't given here. A pair of members is compared in the methods that have both. The methods disagree on it if two put it in opposite orders, each by more than any stated margin, and it's otherwise too close to tell if one is within that margin. Signs are counted likewise. A percentage is null where the mean size is within the margin. Agreement between methods doesn't show that they're right.", "quantities": [{"quantity": "the mean energy of O(surface) + 2 HX(g) → 2 X(surface) + H₂O(g), in eV", "methods_and_checks": ["r²SCAN+rVV10, on the lowest structures that a search on learned potentials and DFT's relaxations found. A mean or a change counts from the starting surface. RPBE, rev-vdW-DF2 and HSE06 are single points on the r²SCAN+rVV10 structures and lattice, and of those only rev-vdW-DF2 has dispersion. The cell keeps the untreated lattice, so a modified layer can be strained. Energies have no zero-point, thermal or spin–orbit terms, and none is a barrier. These values haven't been checked against measurements."], "members": [{"member": "F", "note": "Back bonds broken in the cell, besides those of the atoms that were exchanged: 2. Added atoms that lie beneath a neighbour: 0. Atoms other than H, N, O, S and halogens that lie over 1.2 Å from the starting places that they best match: 1 Al (up to 1.9 Å). New bonds among the surface's own atoms: 1 Al–O. A structure with no broken back bond, and no added atom beneath a neighbour, is within 0.01 eV for each added atom, which is too near to rank.", "r²SCAN+rVV10": -2.22, "RPBE": -1.85, "rev-vdW-DF2": -2.0, "HSE06": -2.0}, {"member": "Cl", "note": "Back bonds broken in the cell, besides those of the atoms that were exchanged: 3. Added atoms that lie beneath a neighbour: 0. Atoms other than H, N, O, S and halogens that lie over 1.2 Å from the starting places that they best match: 2 Al (up to 1.9 Å). New bonds among the surface's own atoms: 2 Al–O.", "r²SCAN+rVV10": -1.27, "RPBE": -1.07, "rev-vdW-DF2": -1.2, "HSE06": -1.12}, {"member": "Br", "note": "Back bonds broken in the cell, besides those of the atoms that were exchanged: 3. Added atoms that lie beneath a neighbour: 0. Atoms other than H, N, O, S and halogens that lie over 1.2 Å from the starting places that they best match: 2 Al (up to 1.9 Å). New bonds among the surface's own atoms: 2 Al–O.", "r²SCAN+rVV10": -1.3, "RPBE": -1.01, "rev-vdW-DF2": -1.21, "HSE06": -1.09}], "agreement": {"margin": 0.03, "all methods": {"on_each_member's_sign": {"agree": 3, "disagree": 0}, "on_each_pair's_order": {"agree": 2, "disagree": 0, "too_close_to_tell": 1}}, "RPBE against r²SCAN+rVV10": {"on_each_member's_sign": {"agree": 3, "disagree": 0}, "on_each_pair's_order": {"agree": 2, "disagree": 0, "too_close_to_tell": 1}, "mean_difference": 0.287, "mean_absolute_difference_as_percent_of_the_mean_size": 18.0, "mean_absolute_difference_in_changes_between_members_as_percent_of_their_mean_size": 17.9}, "rev-vdW-DF2 against r²SCAN+rVV10": {"on_each_member's_sign": {"agree": 3, "disagree": 0}, "on_each_pair's_order": {"agree": 2, "disagree": 0, "too_close_to_tell": 1}, "mean_difference": 0.127, "mean_absolute_difference_as_percent_of_the_mean_size": 7.9, "mean_absolute_difference_in_changes_between_members_as_percent_of_their_mean_size": 15.8}, "HSE06 against r²SCAN+rVV10": {"on_each_member's_sign": {"agree": 3, "disagree": 0}, "on_each_pair's_order": {"agree": 2, "disagree": 0, "too_close_to_tell": 1}, "mean_difference": 0.193, "mean_absolute_difference_as_percent_of_the_mean_size": 12.1, "mean_absolute_difference_in_changes_between_members_as_percent_of_their_mean_size": 7.4}}}, {"quantity": "the rise of the vacuum level over the slab's inside, in eV", "methods_and_checks": ["r²SCAN+rVV10, on the lowest structures that a search on learned potentials and DFT's relaxations found. A mean or a change counts from the starting surface. RPBE, rev-vdW-DF2 and HSE06 are single points on the r²SCAN+rVV10 structures and lattice, and of those only rev-vdW-DF2 has dispersion. The cell keeps the untreated lattice, so a modified layer can be strained. Energies have no zero-point, thermal or spin–orbit terms, and none is a barrier. These values haven't been checked against measurements. A rebuilt layer's shift of levels depends on the structure that its search ended in, which all the methods share. In 76 such layers a second search moved it by a mean 22% (0.24 eV) in r²SCAN+rVV10, and by up to 2 eV, with a change of sign. It moved 78 plain overlayers' shifts by a mean 4%, and seven of those by 0.05 to 0.5 eV."], "members": [{"member": "F", "r²SCAN+rVV10": 0.63, "RPBE": 0.63, "rev-vdW-DF2": 0.6, "HSE06": 0.67}, {"member": "Cl", "r²SCAN+rVV10": 0.98, "RPBE": 0.98, "rev-vdW-DF2": 0.9, "HSE06": 1.03}, {"member": "Br", "r²SCAN+rVV10": 0.79, "RPBE": 0.77, "rev-vdW-DF2": 0.69, "HSE06": 0.83}], "agreement": {"margin": 0.03, "all methods": {"on_each_member's_sign": {"agree": 3, "disagree": 0}, "on_each_pair's_order": {"agree": 3, "disagree": 0}}, "RPBE against r²SCAN+rVV10": {"on_each_member's_sign": {"agree": 3, "disagree": 0}, "on_each_pair's_order": {"agree": 3, "disagree": 0}, "mean_difference": -0.00667, "mean_absolute_difference_as_percent_of_the_mean_size": 0.8, "mean_absolute_difference_in_changes_between_members_as_percent_of_their_mean_size": 5.7}, "rev-vdW-DF2 against r²SCAN+rVV10": {"on_each_member's_sign": {"agree": 3, "disagree": 0}, "on_each_pair's_order": {"agree": 3, "disagree": 0}, "mean_difference": -0.07, "mean_absolute_difference_as_percent_of_the_mean_size": 8.8, "mean_absolute_difference_in_changes_between_members_as_percent_of_their_mean_size": 20.0}, "HSE06 against r²SCAN+rVV10": {"on_each_member's_sign": {"agree": 3, "disagree": 0}, "on_each_pair's_order": {"agree": 3, "disagree": 0}, "mean_difference": 0.0433, "mean_absolute_difference_as_percent_of_the_mean_size": 5.4, "mean_absolute_difference_in_changes_between_members_as_percent_of_their_mean_size": 2.9}}}, {"quantity": "the energy to take off AlX₃(g), in eV", "methods_and_checks": ["r²SCAN+rVV10. Each value is one local removal from the lowest structure that a search found, with ligands from within 5 Å. What stays behind was only relaxed, so a value is an upper bound, and can jump by several eV between members with the atom that was within reach and how well its hole heals. All the methods share those structures, so their agreement doesn't make such a jump a trend in etching. None has been checked against a measurement. RPBE, rev-vdW-DF2 and HSE06 are single points on the r²SCAN+rVV10 structures and lattice, and of those only rev-vdW-DF2 has dispersion. The cell keeps the untreated lattice, so a modified layer can be strained. Energies have no zero-point, thermal or spin–orbit terms, and none is a barrier."], "members": [{"member": "F", "note": "Bonds cut: 6 Al–O and 6 Al–F. It had none of its 3 ligands, and took 3 from other atoms.", "r²SCAN+rVV10": 7.13, "RPBE": 5.12, "rev-vdW-DF2": 6.42, "HSE06": 6.3}, {"member": "Cl", "note": "Bonds cut: 3 Al–O and 2 Al–Cl. It had 2 of its 3 ligands, and took 1 from other atoms.", "r²SCAN+rVV10": 4.48, "RPBE": 2.52, "rev-vdW-DF2": 4.04, "HSE06": 3.54}, {"member": "Br", "note": "Bonds cut: 3 Al–O and 3 Al–Br. It had 2 of its 3 ligands, and took 1 from other atoms.", "r²SCAN+rVV10": 4.51, "RPBE": 2.4, "rev-vdW-DF2": 4.07, "HSE06": 3.44}], "agreement": {"margin": 0.03, "all methods": {"on_each_member's_sign": {"agree": 3, "disagree": 0}, "on_each_pair's_order": {"agree": 2, "disagree": 0, "too_close_to_tell": 1}}, "RPBE against r²SCAN+rVV10": {"on_each_member's_sign": {"agree": 3, "disagree": 0}, "on_each_pair's_order": {"agree": 2, "disagree": 0, "too_close_to_tell": 1}, "mean_difference": -2.03, "mean_absolute_difference_as_percent_of_the_mean_size": 37.7, "mean_absolute_difference_in_changes_between_members_as_percent_of_their_mean_size": 5.7}, "rev-vdW-DF2 against r²SCAN+rVV10": {"on_each_member's_sign": {"agree": 3, "disagree": 0}, "on_each_pair's_order": {"agree": 2, "disagree": 0, "too_close_to_tell": 1}, "mean_difference": -0.53, "mean_absolute_difference_as_percent_of_the_mean_size": 9.9, "mean_absolute_difference_in_changes_between_members_as_percent_of_their_mean_size": 10.2}, "HSE06 against r²SCAN+rVV10": {"on_each_member's_sign": {"agree": 3, "disagree": 0}, "on_each_pair's_order": {"agree": 2, "disagree": 0, "too_close_to_tell": 1}, "mean_difference": -0.947, "mean_absolute_difference_as_percent_of_the_mean_size": 17.6, "mean_absolute_difference_in_changes_between_members_as_percent_of_their_mean_size": 9.1}}}]}